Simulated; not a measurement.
{"material": "P-31c Ti₃O(10-10) on Pnma GdGaO₃(110)", "family": "metals on semiconductors and insulators", "design": {"substrate": "GdGaO3", "film": "Ti3O", "fit": 1}, "method": "One abrupt interface between two stoichiometric slabs in vacuum, at 0 K, with the film strained to the substrate. Indices are on the axes of each space group's standard setting. Each crystal was relaxed beforehand in r²SCAN+rVV10 in VASP. The learned potential PET-MAD ranked its faces and endings, and with D3 chose the arrangement, and but for magnetic metals and some other magnets set the film's thinning and inner displacements and each slab's far face, which DFT holds as they are. r²SCAN+rVV10 in our DFT code (PAW, 480 eV, dipole correction) relaxed up to 6 Å on each side of the interface, and the same atoms of each slab alone, for up to three pairs of endings. The values are those of the pair with the highest work of separation less the cost of its two cuts, which is the potential's less what the bare slabs gain in DFT. Band edges are those of the unstrained bulk crystals in HSE06, plus any spin–orbit shift from r²SCAN in VASP, lined up by the atoms' potentials in each slab's middle, and followed to the interface along any field there.", "check_against_measurements": {"summary": "The barriers were compared with published measurements on 249 pairs, whatever face was measured and with a pair's two barriers related by its measured gap, and were 0.45 eV off for electrons and 0.53 for holes (root mean square), with the largest misses on wide gaps. Their differences between two substrates under one metal beat predicting none, though for electrons only narrowly without the gaps of over 5 eV, but those between two metals on one substrate didn't: they were 0.44 eV off against 0.38, though 70% of those measured at 0.2 eV or more had the right sign. The works were compared with those of 62 pairs, mostly from liquid drops on ceramics or glass and then raised by 28% (the median by which the solid metals' calculated surface energies exceed their liquids' measured surface tensions), and were 0.76 J/m² too high on average, most of all on nitrides, SiC and diamond, and their differences were worse than predicting none (1.04 against 0.54 J/m²). The dipole is unchecked. Where two metals' barriers were calculated to differ by 0.65 eV or more, the measured difference was typically a third of that, so a ranking of metals is the calculation's, and may not hold in real contacts. The 25 electron barriers that were calculated at 0.6 eV or less, with 1.5 eV or more for holes, were 0.5 eV too low on average. About a fifth of the library was added after this comparison: most of its magnets, ordered alloys and semimetals, every crystal of over 24 atoms, and those with Pr, Nd or a noble gas. Eleven electron barriers with those metals, seven of them Cr's, were then 0.77 eV off, or 0.43 without Cr on BN, which was 2.2 eV too low. Three more were stopped unfinished.", "properties": {"electron barrier": {"bar": "missed, with an error in a change of substrate of 0.63 eV, against a bar of 0.40 and 1.31 for predicting no change", "least_change_taken_as_resolved": "0.65 eV"}, "hole barrier": {"bar": "missed, with an error in a change of substrate of 0.80 eV, against a bar of 0.40 and 1.71 for predicting no change", "least_change_taken_as_resolved": "0.8 eV"}}, "failed": {"a barrier's change between two metals on one substrate": "an error of 0.44 eV, against a bar of 0.40 and 0.38 for predicting no change", "work of separation": "an error in a change of 1.04 J/m², against a bar of 0.45 and 0.54 for predicting no change"}}, "known_limit": "Against measurements of liquid metals on crystals with a gap, this method's works of separation did worse than predicting no change. They are those of ideal, clean faces, and can be many times the measured ones, above all on diamond, SiC and nitrides. Where our DFT code holds a lanthanide's 4f shell in the core, it uses pslibrary's PAW files with an added f projector. That projector was set by agreement with VASP, so a repeat in VASP isn't wholly independent.", "warnings": ["The 4f electrons of Gd are held in the core, as for a trivalent atom, by pslibrary's PAW files with an added f projector that was set by agreement with VASP.", "Nothing tests how far the two crystals would react in time, or whether this interface could be grown. Other faces, endings or oxygen contents can give very different values."], "caution": "Some of these results are doubtful; see the notes after them.", "substrate": {"formula": "GdGaO3", "space_group": "Pnma", "lattice_lengths_A": [5.528, 7.578, 5.285], "face": "(110)", "cells_in_the_ending": 1, "outer_planes_before_relaxing": "O₂, GdO at 0.5 Å, Ga₂ at 1.3 Å, GdO at 2.0 Å (the cut goes through a plane of GdO₄, and leaves it partly filled, with O₂)", "on_the_relaxed_bare_face": "each element's outermost atom lies at a depth of 0.0 Å for O, 0.4 Å for Gd and 1.2 Å for Ga", "hse06_gap_eV": 5.82, "r2scan_rvv10_gap_without_spin_orbit_coupling_eV": 4.77, "spin_orbit_coupling_included": true, "bare_ionisation_energy_eV": 7.89, "bare_electron_affinity_eV": 2.07}, "film": {"formula": "Ti3O", "space_group": "P-31c", "lattice_lengths_A": [5.127, 5.127, 9.462], "face": "(10-10)", "cells_in_the_ending": 1, "outer_planes_before_relaxing": "Ti₄O, Ti₄O₂ at 1.5 Å, Ti₄O at 3.0 Å", "on_the_relaxed_bare_face": "each element's outermost atom lies at a depth of 0.0 Å for Ti and 0.0 Å for O", "note": "The lattice lengths are the unstrained crystal's, and the bare levels the strained film's.", "bare_work_function_eV": 3.29}, "fit": "1 cell of Ti₃O(10-10) on 1 of GdGaO₃(110), with [1-210] along [001], in 49.6 Å² and 138 atoms; the film is strained by +3.1% and −0.9% in the plane and −0.7% along its normal", "values": {"electron_barrier_eV": 1.69, "hole_barrier_eV": 4.13, "work_of_separation_J_per_m2": 3.0, "shortest_distance_across_A": 1.89, "interface_dipole_eV": -0.47}, "standard_errors": {}, "definitions": {"electron_barrier_eV": "The substrate's conduction edge less the Fermi level.", "hole_barrier_eV": "The Fermi level less the substrate's valence edge.", "work_of_separation_J_per_m2": "The energy to part the interface into two relaxed slabs, with the film still strained.", "shortest_distance_across_A": "The shortest distance between an atom of the substrate and one of the film.", "interface_dipole_eV": "How far joining raises the film's levels against the substrate's, from where a common vacuum level puts them."}, "search": ["the learned potential PET-MAD, with D3's dispersion, relaxed 32 placings of 2 pairs of endings, and has a work of separation of 3.25 J/m² for this one", "GdGaO₃ ends, before relaxing and in one cell of its face, in O₂, GdO at 0.5 Å, Ga₂ at 1.3 Å, GdO at 2.0 Å (the cut goes through a plane of GdO₄, and leaves it partly filled, with O₂)", "Ti₃O ends, before relaxing and in one cell of its face, in Ti₄O, Ti₄O₂ at 1.5 Å, Ti₄O at 3.0 Å", "the potential has no spin, and was given Y in place of Gd"], "other_endings": ["in the same DFT with GdGaO₃ ending in GdO, O at 0.4 Å, O at 0.7 Å, Ga₂ at 1.4 Å (the cut goes through a plane of Gd₂O₄, and leaves it partly filled, with GdO₂), which ranks 0.37 J/m² behind: electron barrier 2.76 eV, hole barrier 3.06 eV, dipole −0.34 eV and work of separation 2.68 J/m², with a bare ionisation energy of 6.69 eV for GdGaO₃ and Ti–O nearest across (its joined cell's furthest atom, of Ga, moved 1.35 Å; less sure, for a rearranged joined cell)"], "bonding": "shortest distance across 1.89 Å (Ti–O, the film's atom first); contacts within 1.17 times their covalent radii and 0.7 Å of both atoms' shortest: Ti–O 10.1 per nm² at 1.89–2.05 Å, Ti–Ga 2.0 per nm² at 2.58 Å", "structure": {"cell_A": [[5.285, 0.0, 0.0], [0.0, 9.381, 0.0], [0.0, 0.0, 48.0]], "symbols": "O O Gd O Ga Ga O Gd O O O O Gd O Ga Ga O Gd O O O O Gd O Ga Ga O Gd O O O O Gd O Ga Ga O Gd O O O O Gd O Ga Ga O Gd O O O O Gd O Ga Ga O Gd O O O O Gd O Ga Ga O Gd O O O O Gd O Ga Ga O Gd O O O O Gd O Ga Ga O Gd O O Ti Ti O Ti Ti Ti Ti O O Ti Ti Ti Ti O Ti Ti Ti Ti O Ti Ti Ti Ti O O Ti Ti Ti Ti O Ti Ti Ti Ti O Ti Ti Ti Ti O O Ti Ti Ti Ti O Ti Ti", "substrate_atoms": 90, "positions_from_the_learned_potential_A": [[2.1, 7.2, 7.3], [4.51, 8.83, 7.71], [0.09, 6.83, 7.78], [4.22, 4.75, 7.85], [0.12, 3.78, 8.79], [2.88, 8.29, 8.5], [1.42, 2.53, 8.98], [0.03, 0.68, 9.35], [0.81, 5.4, 9.52], [3.77, 7.03, 9.71], [1.09, 8.1, 9.72], [3.12, 0.43, 9.76], [2.94, 5.0, 9.78], [4.21, 2.98, 10.07], [2.56, 2.05, 10.68], [0.09, 6.75, 10.79], [0.99, 1.09, 11.4], [2.56, 8.49, 11.57], [2.06, 3.7, 11.6], [4.28, 5.37, 11.81], [1.61, 6.45, 11.96], [4.73, 8.14, 12.03], [5.18, 3.31, 12.16], [3.65, 1.38, 12.31], [0.0, 0.39, 12.95], [2.64, 5.08, 12.95], [1.6, 8.81, 13.61], [0.09, 6.82, 13.79], [0.53, 2.02, 13.93], [3.69, 3.79, 14.06], [1.05, 4.75, 14.07], [3.17, 6.52, 14.2], [2.73, 1.72, 14.35], [4.24, 9.11, 14.52], [2.64, 8.15, 15.18], [0.0, 3.46, 15.18], [1.05, 7.18, 15.85], [2.55, 5.19, 16.02], [2.12, 0.39, 16.17], [4.24, 2.16, 16.29], [1.6, 3.12, 16.31], [4.76, 4.89, 16.43], [5.2, 0.09, 16.58], [3.69, 7.48, 16.76], [0.0, 6.52, 17.42], [2.64, 1.83, 17.42], [1.6, 5.55, 18.08], [0.09, 3.56, 18.25], [0.53, 8.14, 18.4], [3.69, 0.53, 18.53], [1.05, 1.49, 18.54], [3.17, 3.26, 18.67], [2.73, 7.84, 18.81], [4.24, 5.86, 18.99], [2.64, 4.89, 19.65], [0.0, 0.2, 19.65], [1.05, 3.92, 20.31], [2.55, 1.93, 20.49], [2.12, 6.52, 20.63], [4.24, 8.28, 20.76], [1.6, 9.24, 20.77], [4.76, 1.63, 20.9], [5.2, 6.21, 21.05], [3.69, 4.23, 21.22], [0.01, 3.29, 21.85], [2.64, 7.92, 21.85], [1.58, 2.2, 22.47], [0.09, 0.33, 22.66], [0.65, 4.89, 22.78], [3.7, 6.66, 23.01], [1.04, 7.68, 22.98], [3.24, 9.38, 23.28], [2.8, 4.59, 23.53], [4.33, 2.52, 23.53], [2.6, 1.66, 23.94], [0.06, 6.28, 24.0], [1.07, 0.56, 24.82], [2.54, 7.97, 24.91], [2.17, 3.05, 25.05], [4.51, 4.99, 25.18], [1.68, 6.03, 25.06], [4.63, 7.72, 25.46], [0.04, 2.96, 25.58], [4.54, 1.25, 26.98], [0.12, 9.2, 26.26], [2.98, 4.16, 28.14], [1.44, 8.16, 27.09], [0.38, 6.1, 26.86], [1.09, 4.0, 27.36], [4.37, 7.88, 28.41], [4.03, 1.51, 40.68], [0.63, 8.48, 40.68], [2.33, 5.0, 40.7], [0.74, 3.84, 40.67], [3.92, 6.15, 40.67], [3.26, 3.73, 39.36], [1.39, 6.26, 39.37], [4.97, 0.31, 39.35], [4.97, 5.0, 39.36], [1.43, 1.53, 39.28], [3.23, 8.45, 39.27], [4.09, 1.51, 37.84], [0.57, 8.48, 37.84], [2.33, 0.31, 37.83], [0.49, 3.75, 37.84], [4.17, 6.24, 37.84], [1.54, 1.57, 36.37], [3.13, 8.43, 36.37], [4.98, 5.0, 36.38], [3.21, 3.77, 36.38], [1.45, 6.23, 36.38], [0.57, 3.76, 34.95], [4.1, 6.23, 34.95], [2.33, 0.31, 34.93], [2.33, 5.0, 34.94], [4.1, 1.54, 34.92], [0.57, 8.46, 34.92], [1.47, 1.51, 33.42], [3.24, 8.48, 33.48], [4.99, 0.31, 33.46], [3.12, 3.72, 33.51], [1.53, 6.27, 33.49], [4.18, 1.52, 31.98], [0.48, 8.45, 31.95], [2.3, 4.99, 32.06], [0.53, 3.77, 32.07], [4.07, 6.23, 32.08], [3.18, 3.71, 30.69], [1.42, 6.17, 30.57], [4.97, 0.33, 30.33], [4.9, 4.96, 30.66], [1.36, 1.58, 30.46], [3.21, 8.52, 30.54], [3.93, 1.49, 28.88], [0.86, 8.43, 29.02], [2.32, 0.41, 29.15], [0.35, 3.84, 29.09], [4.06, 6.28, 29.33]], "relaxed_positions_A": [[2.1, 7.2, 7.3], [4.51, 8.83, 7.71], [0.09, 6.83, 7.78], [4.22, 4.75, 7.85], [0.12, 3.78, 8.79], [2.88, 8.29, 8.5], [1.42, 2.53, 8.98], [0.03, 0.68, 9.35], [0.81, 5.4, 9.52], [3.77, 7.03, 9.71], [1.09, 8.1, 9.72], [3.12, 0.43, 9.76], [2.94, 5.0, 9.78], [4.21, 2.98, 10.07], [2.56, 2.05, 10.68], [0.09, 6.75, 10.79], [0.99, 1.09, 11.4], [2.56, 8.49, 11.57], [2.06, 3.7, 11.6], [4.28, 5.37, 11.81], [1.61, 6.45, 11.96], [4.73, 8.14, 12.03], [5.18, 3.31, 12.16], [3.65, 1.38, 12.31], [0.0, 0.39, 12.95], [2.64, 5.08, 12.95], [1.6, 8.81, 13.61], [0.09, 6.82, 13.79], [0.53, 2.02, 13.93], [3.69, 3.79, 14.06], [1.05, 4.75, 14.07], [3.17, 6.52, 14.2], [2.73, 1.72, 14.35], [4.24, 9.11, 14.52], [2.64, 8.15, 15.18], [0.0, 3.46, 15.18], [1.05, 7.18, 15.85], [2.55, 5.19, 16.02], [2.12, 0.39, 16.17], [4.24, 2.16, 16.29], [1.6, 3.12, 16.31], [4.76, 4.89, 16.43], [5.2, 0.09, 16.58], [3.69, 7.48, 16.76], [0.0, 6.52, 17.42], [2.64, 1.83, 17.42], [1.6, 5.55, 18.08], [0.09, 3.56, 18.25], [0.53, 8.14, 18.4], [3.69, 0.53, 18.53], [1.05, 1.49, 18.54], [3.17, 3.26, 18.67], [2.73, 7.84, 18.81], [4.24, 5.86, 18.99], [2.64, 4.89, 19.65], [0.0, 0.2, 19.65], [1.05, 3.92, 20.31], [2.55, 1.93, 20.49], [2.12, 6.52, 20.63], [4.24, 8.28, 20.76], [1.6, 9.24, 20.77], [4.76, 1.63, 20.9], [5.2, 6.21, 21.05], [3.69, 4.23, 21.22], [-0.0, 3.28, 21.87], [2.64, 7.92, 21.87], [1.55, 2.22, 22.49], [0.08, 0.31, 22.7], [0.61, 4.88, 22.81], [3.72, 6.69, 23.01], [1.06, 7.65, 22.98], [3.18, 9.4, 23.25], [2.8, 4.6, 23.54], [4.31, 2.52, 23.51], [2.58, 1.67, 23.96], [0.06, 6.29, 24.03], [1.06, 0.6, 24.86], [2.54, 7.99, 24.97], [2.19, 3.06, 25.09], [4.48, 5.01, 25.19], [1.69, 6.02, 25.07], [4.69, 7.75, 25.41], [0.03, 2.94, 25.62], [4.33, 1.2, 26.88], [0.11, 9.21, 26.33], [2.92, 4.1, 28.24], [1.47, 8.19, 27.11], [0.35, 6.1, 26.9], [1.08, 3.99, 27.41], [4.4, 7.82, 28.33], [4.06, 1.46, 40.73], [0.66, 8.43, 40.73], [2.36, 4.95, 40.75], [0.77, 3.79, 40.72], [3.95, 6.1, 40.72], [3.29, 3.68, 39.41], [1.42, 6.21, 39.42], [5.0, 0.26, 39.4], [5.0, 4.95, 39.41], [1.46, 1.48, 39.33], [3.26, 8.4, 39.32], [4.12, 1.46, 37.89], [0.6, 8.43, 37.89], [2.36, 0.26, 37.88], [0.52, 3.7, 37.89], [4.2, 6.19, 37.89], [1.57, 1.52, 36.43], [3.16, 8.38, 36.42], [5.01, 4.95, 36.43], [3.24, 3.72, 36.43], [1.48, 6.18, 36.44], [0.6, 3.71, 35.0], [4.13, 6.18, 35.0], [2.36, 0.26, 34.98], [2.36, 4.95, 34.99], [4.13, 1.49, 34.97], [0.6, 8.41, 34.97], [1.5, 1.44, 33.44], [3.28, 8.41, 33.57], [5.02, 0.25, 33.52], [3.12, 3.66, 33.56], [1.56, 6.23, 33.53], [4.2, 1.46, 32.03], [0.45, 8.37, 31.99], [2.29, 4.93, 32.09], [0.53, 3.74, 32.13], [4.06, 6.14, 32.11], [3.17, 3.63, 30.76], [1.42, 6.12, 30.59], [4.93, 0.24, 30.41], [4.9, 4.92, 30.67], [1.32, 1.55, 30.42], [3.12, 8.46, 30.71], [3.97, 1.35, 28.86], [0.84, 8.39, 29.05], [2.36, 0.27, 29.29], [0.29, 3.76, 29.13], [4.04, 6.3, 29.38]], "largest_force_eV_per_A": 0.013}, "notes_on_the_results": {"warnings": ["GdGaO₃'s bare levels, and so the dipole, are those of its partly filled plane, and may be far from a real surface's. So may the line-up, where the crystals hardly bond.", "The joined cell has rearranged, moving an atom of O in GdGaO₃ by 2.2 Å, and another search could end elsewhere.", "The crystals have begun to react or mix, and the values include that. These atoms have lost at least half of their shortest bonds to their own crystal, and are bonded to the other: 2 O of GdGaO₃ (from Ga to Ti) and 1 Ga of GdGaO₃ (from O to Ti)."]}, "run_times": ["structure search with the learned potential PET-MAD and D3 (138 atoms): 510 s on 16 vCPUs (AMD EPYC).", "r²SCAN+rVV10 potentials and edges of a bulk crystal in our DFT code (20 atoms): 6 s on 16 vCPUs (AMD EPYC).", "HSE06 band edges of a bulk crystal in our DFT code (20 atoms): 21 s on 60 vCPUs (AMD EPYC).", "r²SCAN+rVV10 relaxation of a slab in our DFT code, 5 runs (90 to 138 atoms): 289 to 4,141 s each on 16 vCPUs (AMD EPYC).", "r²SCAN+rVV10 single point of a slab in our DFT code, 4 runs (90 to 138 atoms): 207 to 3,271 s each on 16 vCPUs (AMD EPYC, Intel Xeon).", "r²SCAN+rVV10 relaxation of a slab in our DFT code (48 atoms): 110 s on 16 vCPUs (Intel Xeon).", "r²SCAN+rVV10 single point of a slab in our DFT code (48 atoms): 37 s on 16 vCPUs (AMD EPYC)."]}